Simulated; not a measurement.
{"material": "P6₃/mmc V₂AlC(0001) on P6₃/mmc WSe₂(0001)", "family": "metals on semiconductors and insulators", "design": {"substrate": "WSe2", "film": "V2AlC", "fit": 1}, "method": "One abrupt interface between two stoichiometric slabs in vacuum, at 0 K, with the film strained to the substrate. Each crystal was relaxed beforehand in r²SCAN+rVV10 in VASP. The learned potential PET-MAD ranked its faces and endings, and with D3 chose the arrangement, and but for a ferromagnet set the film's thinning and inner displacements and each slab's far face, which DFT holds as they are. r²SCAN+rVV10 in our DFT code (PAW, 480 eV, dipole correction) relaxed up to 6 Å on each side of the interface, and the same atoms of each slab alone, for up to three pairs of endings. The values are those of the pair with the highest work of separation less what its two cuts cost in the potential. Band edges are those of the unstrained bulk crystals in HSE06, plus any spin–orbit shift from r²SCAN in VASP, lined up by the atoms' potentials in each slab's middle, and followed to the interface along any field there.", "check_against_measurements": {"summary": "The barriers were compared with published measurements on 249 pairs, whatever face was measured and with a pair's two barriers related by its measured gap, and were 0.45 eV off for electrons and 0.53 for holes (root mean square), with the largest misses on wide gaps. Their differences between two substrates under one metal beat predicting none, though for electrons only narrowly without the gaps of over 5 eV, but those between two metals on one substrate didn't: they were 0.44 eV off against 0.38, though 70% of those measured at 0.2 eV or more had the right sign. The works were compared with those of 62 pairs, mostly from liquid drops on ceramics or glass and then raised by 28% (the median by which the solid metals' calculated surface energies exceed their liquids' measured surface tensions), and were 0.76 J/m² too high on average, most of all on nitrides, SiC and diamond, and their differences were worse than predicting none (1.04 against 0.54 J/m²). The dipole is unchecked. Where two metals' barriers were calculated to differ by 0.65 eV or more, the measured difference was typically a third of that, so a ranking of metals is the calculation's, and may not hold in real contacts. The 25 electron barriers that were calculated at 0.6 eV or less, with 1.5 eV or more for holes, were 0.5 eV too low on average. About a fifth of the library was added after this comparison: most of its magnets, ordered alloys and semimetals, every crystal of over 24 atoms, and those with Pr, Nd or a noble gas. Eleven electron barriers with those metals, seven of them Cr's, were then 0.77 eV off, or 0.43 without Cr on BN, which was 2.2 eV too low. Three more were stopped unfinished.", "properties": {"electron barrier": {"bar": "missed, with an error in a change of substrate of 0.63 eV, against a bar of 0.40 and 1.31 for predicting no change", "least_change_taken_as_resolved": "0.65 eV"}, "hole barrier": {"bar": "missed, with an error in a change of substrate of 0.80 eV, against a bar of 0.40 and 1.71 for predicting no change", "least_change_taken_as_resolved": "0.8 eV"}}, "failed": {"a barrier's change between two metals on one substrate": "an error of 0.44 eV, against a bar of 0.40 and 0.38 for predicting no change", "work of separation": "an error in a change of 1.04 J/m², against a bar of 0.45 and 0.54 for predicting no change"}}, "known_limit": "Against measurements of liquid metals on crystals with a gap, this method's works of separation did worse than predicting no change. They are those of ideal, clean faces, and can be many times the measured ones, above all on diamond, SiC and nitrides.", "warnings": ["Nothing tests whether the two crystals would react, or whether this interface could be grown. Other faces, endings or oxygen contents can give very different values."], "substrate": {"formula": "WSe2", "space_group": "P6_3/mmc", "lattice_lengths_A": [3.299, 3.299, 13.083], "face": "(0001)", "cells_in_the_ending": 1, "outer_planes_before_relaxing": "Se, W at 1.7 Å", "hse06_gap_eV": 1.42, "spin_orbit_coupling_included": true, "bare_ionisation_energy_eV": 5.12, "bare_electron_affinity_eV": 3.7}, "film": {"formula": "V2AlC", "space_group": "P6_3/mmc", "lattice_lengths_A": [2.88, 2.88, 13.097], "face": "(0001)", "cells_in_the_ending": 1, "outer_planes_before_relaxing": "V, C at 1.1 Å, V at 2.3 Å", "bare_work_function_eV": 4.94}, "fit": "4 cells of V₂AlC(0001) on 3 of WSe₂(0001), with [2-1-10] along [1-100], in 28.3 Å² and 68 atoms; the film is strained by −0.8% and −0.8% in the plane and +0.4% along its normal", "values": {"electron_barrier_eV": 0.5, "hole_barrier_eV": 0.91, "work_of_separation_J_per_m2": 1.51, "shortest_distance_across_A": 2.43, "interface_dipole_eV": 0.73}, "standard_errors": {}, "definitions": {"electron_barrier_eV": "The substrate's conduction edge less the Fermi level.", "hole_barrier_eV": "The Fermi level less the substrate's valence edge.", "work_of_separation_J_per_m2": "The energy to part the interface into two relaxed slabs, with the film still strained.", "shortest_distance_across_A": "The shortest distance between an atom of the substrate and one of the film.", "interface_dipole_eV": "How far joining raises the film's levels against the substrate's, from where a common vacuum level puts them."}, "search": ["the learned potential PET-MAD, with D3's dispersion, relaxed 32 placings of 2 pairs of endings, and has a work of separation of 2.30 J/m² for this one", "WSe₂ ends, before relaxing and in one cell of its face, in Se, W at 1.7 Å", "V₂AlC ends, before relaxing and in one cell of its face, in V, C at 1.1 Å, V at 2.3 Å"], "other_endings": [], "bonding": "shortest distance across 2.43 Å (V–Se, the film's atom first); contacts within 1.17 times their covalent radii and 0.7 Å of both atoms' shortest: V–Se 24.8 per nm² at 2.43–2.78 Å", "structure": {"cell_A": [[0.0, 5.715, 0.0], [-4.949, -2.857, 0.0], [0.0, 0.0, 50.4]], "symbols": "Se W Se Se W Se Se W Se Se W Se Se W Se Se W Se Se W Se Se W Se Se W Se Se W Se Se W Se Se W Se Al V C V Al V C V Al V C V Al V C V Al V C V Al V C V Al V C V Al V C V", "substrate_atoms": 36, "positions_from_the_learned_potential_A": [[-1.64, 0.95, 6.99], [-3.3, 1.9, 8.65], [-1.65, 0.95, 10.31], [-3.3, 1.9, 13.63], [-1.65, 0.95, 15.29], [-3.3, 1.9, 16.96], [-1.65, 0.95, 20.17], [-3.3, 1.9, 21.84], [-1.65, 0.95, 23.5], [-3.32, 1.91, 26.75], [-1.65, 1.14, 28.46], [-3.32, 1.91, 30.26], [-3.29, 3.8, 6.99], [-4.95, -0.96, 8.65], [-3.3, 3.8, 10.31], [-0.0, 1.9, 13.63], [-3.3, -1.9, 15.29], [-0.0, 1.9, 16.96], [-3.3, -1.9, 20.17], [-0.0, 1.9, 21.84], [-3.3, -1.9, 23.5], [-0.02, 1.91, 26.73], [-3.48, -1.97, 28.46], [-0.02, 1.91, 30.32], [-4.94, 0.95, 6.99], [-1.65, 4.76, 8.65], [-4.95, 0.95, 10.31], [-1.65, 4.76, 13.63], [-0.0, 3.81, 15.29], [-1.65, 4.76, 16.96], [-0.0, 3.81, 20.17], [-1.65, 4.76, 21.84], [-0.0, 3.81, 23.5], [-1.67, -0.95, 26.93], [-4.83, 0.86, 28.46], [-1.67, -0.94, 29.95], [-0.02, 4.77, 43.41], [-4.14, 0.48, 41.2], [-0.85, 3.34, 40.07], [-0.02, 4.77, 38.93], [-4.14, 0.48, 36.78], [-0.02, 4.77, 34.62], [-0.85, 3.34, 33.47], [-4.15, 0.5, 32.38], [-0.02, 1.91, 43.41], [-4.14, -2.37, 41.2], [-0.85, 0.48, 40.07], [-0.02, 1.91, 38.93], [-4.14, -2.38, 36.78], [-0.02, 1.91, 34.63], [-0.84, 0.49, 33.47], [-4.13, -2.38, 32.38], [-2.49, 3.34, 43.41], [-1.67, 1.91, 41.2], [-3.32, 1.91, 40.07], [-2.5, 3.34, 38.93], [-1.67, 1.91, 36.78], [-2.49, 3.34, 34.62], [-3.32, 1.91, 33.51], [-1.68, 1.9, 32.38], [-2.49, 0.48, 43.41], [-1.67, -0.95, 41.2], [-3.32, -0.94, 40.07], [-2.5, 0.48, 38.93], [-1.67, -0.95, 36.78], [-2.5, 0.48, 34.62], [-3.32, -0.94, 33.47], [-1.67, -0.94, 32.4]], "relaxed_positions_A": [[-1.64, 0.95, 6.99], [-3.3, 1.9, 8.65], [-1.65, 0.95, 10.31], [-3.3, 1.9, 13.63], [-1.65, 0.95, 15.29], [-3.3, 1.9, 16.96], [-1.65, 0.95, 20.17], [-3.3, 1.9, 21.84], [-1.65, 0.95, 23.5], [-3.32, 1.91, 26.73], [-1.7, 0.97, 28.41], [-3.32, 1.9, 30.18], [-3.29, 3.8, 6.99], [-4.95, -0.96, 8.65], [-3.3, 3.8, 10.31], [0.0, 1.9, 13.63], [-3.3, -1.9, 15.29], [0.0, 1.9, 16.96], [-3.3, -1.9, 20.17], [0.0, 1.9, 21.84], [-3.3, -1.9, 23.5], [-0.02, 1.9, 26.76], [-3.33, -1.93, 28.41], [-0.03, 1.91, 30.21], [-4.94, 0.95, 6.99], [-1.65, 4.76, 8.65], [-4.95, 0.95, 10.31], [-1.65, 4.76, 13.63], [0.0, 3.81, 15.29], [-1.65, 4.76, 16.96], [0.0, 3.81, 20.17], [-1.65, 4.76, 21.84], [0.0, 3.81, 23.5], [-1.68, -0.95, 26.76], [-4.95, 0.96, 28.4], [-1.67, -0.95, 30.01], [-0.01, 4.77, 43.44], [-4.14, 0.49, 41.23], [-0.84, 3.34, 40.1], [-0.01, 4.77, 38.96], [-4.14, 0.48, 36.81], [-0.01, 4.77, 34.64], [-0.84, 3.34, 33.51], [-4.14, 0.47, 32.41], [-0.01, 1.92, 43.44], [-4.14, -2.37, 41.23], [-0.84, 0.49, 40.1], [-0.01, 1.91, 38.96], [-4.14, -2.37, 36.81], [-0.02, 1.91, 34.66], [-0.83, 0.49, 33.51], [-4.15, -2.35, 32.39], [-2.48, 3.34, 43.44], [-1.66, 1.91, 41.23], [-3.31, 1.92, 40.1], [-2.49, 3.34, 38.96], [-1.66, 1.91, 36.81], [-2.5, 3.33, 34.64], [-3.31, 1.91, 33.48], [-1.64, 1.92, 32.39], [-2.48, 0.49, 43.44], [-1.66, -0.94, 41.23], [-3.31, -0.94, 40.1], [-2.49, 0.49, 38.96], [-1.66, -0.94, 36.81], [-2.49, 0.49, 34.64], [-3.32, -0.94, 33.51], [-1.66, -0.94, 32.45]], "largest_force_eV_per_A": 0.026}, "run_times": ["structure search with the learned potential PET-MAD and D3 (68 atoms): 70 s on 16 vCPUs (AMD EPYC).", "r²SCAN+rVV10 potentials and edges of a bulk crystal in our DFT code (6 atoms): 6 s on 16 vCPUs (AMD EPYC).", "HSE06 band edges of a bulk crystal in our DFT code (6 atoms): 15 s on 16 vCPUs (AMD EPYC).", "r²SCAN+rVV10 relaxation of a slab in our DFT code, 3 runs (32 to 68 atoms): 24 to 125 s each on 16 vCPUs (AMD EPYC, Intel Xeon).", "r²SCAN+rVV10 single point of a slab in our DFT code, 3 runs (32 to 68 atoms): 56 to 211 s each on 16 vCPUs (Intel Xeon)."]}